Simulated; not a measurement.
{"formula": "Ba3Sr2Ti5O15", "space_group": "C2/m", "property": "permittivity and refractive index", "units": {}, "notes": ["The real crystal has Ba and Sr at random. This is an ordered model of it, in a supercell of five formula units, which isn't cubic.", "A method without structure_from relaxed the crystal itself. Its time sums all of its runs on this crystal, with any search of magnetic orders. A method with structure_from starts from that ground state, whose runs its time leaves out, and so does one with relaxed_again_from, which then relaxes the crystal by its own method. Runs on elements and free atoms, which many crystals share, are mostly left out too. Machines differ, so like runs' times can differ severalfold. K-points are counted before symmetry."], "notes_on_several_methods": [{"methods": ["B3LYP", "HSE06", "HSE06+D3", "HSEsol", "PBE0", "r²SCAN0", "r²SCANh"], "note": "The force constants come from a coarser k-mesh than usual, and are corrected by the change that r²SCAN shows between the two."}, {"methods": ["B3LYP", "HSE06", "HSE06+D3", "HSEsol", "PBE0", "r²SCAN0", "r²SCANh"], "note": "Those differ slightly, which adds to the error of any difference between the runs, and can by itself fail a check."}], "caution": "Some of these results are doubtful; see the notes after them.", "calculated": {"the local density approximation": [{"method": "LDA", "program": "dft", "structure_from": "LDA", "calculation": "the dielectric response", "qualified_as": {"refractive index": "of the electrons alone, at long wavelengths", "birefringence": "of the electrons alone, at long wavelengths; in size"}, "caution": "Some of these results are doubtful; see the notes after them.", "values": {"electronic permittivity": 6.56, "refractive index": 2.56, "birefringence": 0.00291}, "vCPU_hours": 1.0, "longest_run": "LDA DFPT Γ-point phonons, permittivity and Born charges with their ground state (25 atoms, 60 k-points, further k-points of its own for the field's response): 3.8 min on 16 vCPUs (Intel Xeon)", "notes_on_the_results": {"notes": ["A vibration at Γ is imaginary, at 107i cm⁻¹, so in LDA the crystal would distort, unless zero-point motion or heat holds it.", "Other imaginary ones lie at 106i and 103i cm⁻¹."]}}], "GGAs": [{"method": "BLYP", "program": "dft", "structure_from": "BLYP", "calculation": "the dielectric response", "qualified_as": {"refractive index": "of the electrons alone, at long wavelengths", "birefringence": "of the electrons alone, at long wavelengths; in size"}, "caution": "Some of these results are doubtful; see the notes after them.", "values": {"electronic permittivity": 6.52, "refractive index": 2.55, "birefringence": 0.00352}, "details": {"electronic permittivity": "a mean over directions, with 6.52 along a, 6.51 across it in the plane of a and b, and 6.52 normal to that of the calculated C2/m cell"}, "vCPU_hours": 1.7, "longest_run": "BLYP DFPT Γ-point phonons, permittivity and Born charges with their ground state (25 atoms, 48 k-points, further k-points of its own for the field's response): 6.4 min on 16 vCPUs (AMD EPYC)", "notes_on_the_results": {"notes": ["A vibration at Γ is imaginary, at 241i cm⁻¹, so in BLYP the crystal would distort, unless zero-point motion or heat holds it.", "Other imaginary ones lie at 240i and 239i cm⁻¹."]}}, {"method": "PBE", "program": "dft", "structure_from": "PBE", "calculation": "the dielectric response", "qualified_as": {"refractive index": "of the electrons alone, at long wavelengths", "birefringence": "of the electrons alone, at long wavelengths; in size"}, "caution": "Some of these results are doubtful; see the notes after them.", "values": {"electronic permittivity": 6.55, "refractive index": 2.56, "birefringence": 0.00246}, "vCPU_hours": 7.2, "longest_run": "PBE DFPT Γ-point phonons, permittivity and Born charges with their ground state (25 atoms, 48 k-points, 320-point k-mesh for the field's response in a reduced basis): 27 min on 16 vCPUs (AMD EPYC)", "notes_on_the_results": {"notes": ["A vibration at Γ is imaginary, at 204i cm⁻¹, so in PBE the crystal would distort, unless zero-point motion or heat holds it.", "Other imaginary ones lie at 204i and 202i cm⁻¹."]}}, {"method": "PBEsol", "program": "dft", "structure_from": "PBEsol", "calculation": "the dielectric response", "qualified_as": {"refractive index": "of the electrons alone, at long wavelengths", "birefringence": "of the electrons alone, at long wavelengths; in size"}, "caution": "Some of these results are doubtful; see the notes after them.", "values": {"electronic permittivity": 6.57, "refractive index": 2.56, "birefringence": 0.00326}, "vCPU_hours": 1.0, "longest_run": "PBEsol DFPT Γ-point phonons, permittivity and Born charges with their ground state (25 atoms, 60 k-points, further k-points of its own for the field's response): 3.8 min on 16 vCPUs (Intel Xeon)", "notes_on_the_results": {"notes": ["A vibration at Γ is imaginary, at 145i cm⁻¹, so in PBEsol the crystal would distort, unless zero-point motion or heat holds it.", "Other imaginary ones lie at 144i and 143i cm⁻¹."]}}, {"method": "revPBE", "program": "dft", "structure_from": "revPBE", "calculation": "the dielectric response", "qualified_as": {"refractive index": "of the electrons alone, at long wavelengths", "birefringence": "of the electrons alone, at long wavelengths; in size"}, "caution": "Some of these results are doubtful; see the notes after them.", "values": {"electronic permittivity": 6.55, "refractive index": 2.56, "birefringence": 0.0031}, "details": {"electronic permittivity": "a mean over directions, with 6.56 along a, 6.55 across it in the plane of a and b, and 6.55 normal to that of the calculated C2/m cell"}, "vCPU_hours": 0.29, "longest_run": "revPBE DFPT Γ-point phonons, permittivity and Born charges with their ground state (25 atoms, 48 k-points, further k-points of its own for the field's response): 66 s on 16 vCPUs (AMD EPYC)", "notes_on_the_results": {"notes": ["A vibration at Γ is imaginary, at 234i cm⁻¹, so in revPBE the crystal would distort, unless zero-point motion or heat holds it.", "Other imaginary ones lie at 234i and 232i cm⁻¹."]}}, {"method": "RPBE", "program": "dft", "structure_from": "RPBE", "calculation": "the dielectric response", "qualified_as": {"refractive index": "of the electrons alone, at long wavelengths", "birefringence": "of the electrons alone, at long wavelengths; in size"}, "caution": "Some of these results are doubtful; see the notes after them.", "values": {"electronic permittivity": 6.56, "refractive index": 2.56, "birefringence": 0.00305}, "details": {"electronic permittivity": "a mean over directions, with 6.56 along a, 6.55 across it in the plane of a and b, and 6.56 normal to that of the calculated C2/m cell"}, "vCPU_hours": 0.52, "longest_run": "RPBE DFPT Γ-point phonons, permittivity and Born charges with their ground state (25 atoms, 48 k-points, further k-points of its own for the field's response): 1.9 min on 16 vCPUs (AMD EPYC)", "notes_on_the_results": {"notes": ["A vibration at Γ is imaginary, at 245i cm⁻¹, so in RPBE the crystal would distort, unless zero-point motion or heat holds it.", "Other imaginary ones lie at 244i and 243i cm⁻¹."]}}], "GGAs with dispersion forces": [{"method": "PBE+D3", "program": "dft", "structure_from": "PBE+D3", "calculation": "the dielectric response", "qualified_as": {"refractive index": "of the electrons alone, at long wavelengths", "birefringence": "of the electrons alone, at long wavelengths; in size"}, "caution": "Some of these results are doubtful; see the notes after them.", "values": {"electronic permittivity": 6.51, "refractive index": 2.55, "birefringence": 0.00274}, "vCPU_hours": 2.9, "longest_run": "PBE+D3 DFPT Γ-point phonons, permittivity and Born charges with their ground state (25 atoms, 60 k-points, 504-point k-mesh for the field's response in a reduced basis): 11 min on 16 vCPUs (AMD EPYC)", "notes_on_the_results": {"notes": ["A vibration at Γ is imaginary, at 166i cm⁻¹, so in PBE+D3 the crystal would distort, unless zero-point motion or heat holds it.", "Other imaginary ones lie at 165i and 164i cm⁻¹."]}}, {"method": "revPBE+D3", "program": "dft", "structure_from": "revPBE+D3", "calculation": "the dielectric response", "qualified_as": {"refractive index": "of the electrons alone, at long wavelengths", "birefringence": "of the electrons alone, at long wavelengths; in size"}, "caution": "Some of these results are doubtful; see the notes after them.", "values": {"electronic permittivity": 6.47, "refractive index": 2.54, "birefringence": 0.00312}, "details": {"electronic permittivity": "a mean over directions, with 6.48 along a, 6.47 across it in the plane of a and b, and 6.48 normal to that of the calculated C2/m cell"}, "vCPU_hours": 0.36, "longest_run": "revPBE+D3 DFPT Γ-point phonons, permittivity and Born charges with their ground state (25 atoms, 60 k-points, further k-points of its own for the field's response): 82 s on 16 vCPUs (AMD EPYC)", "notes_on_the_results": {"notes": ["A vibration at Γ is imaginary, at 165i cm⁻¹, so in revPBE+D3 the crystal would distort, unless zero-point motion or heat holds it.", "Other imaginary ones lie at 165i and 163i cm⁻¹."]}}], "meta-GGAs": [{"method": "r²SCAN", "program": "dft", "structure_from": "r²SCAN", "calculation": "the dielectric response", "qualified_as": {"refractive index": "of the electrons alone, at long wavelengths", "birefringence": "of the electrons alone, at long wavelengths; in size"}, "caution": "Some of these results are doubtful; see the notes after them.", "values": {"electronic permittivity": 5.89, "refractive index": 2.43, "birefringence": 0.00264}, "vCPU_hours": 0.57, "longest_run": "r²SCAN DFPT Γ-point phonons, permittivity and Born charges with their ground state (25 atoms, 60 k-points, further k-points of its own for the field's response): 2.1 min on 16 vCPUs (AMD EPYC)", "notes_on_the_results": {"notes": ["A vibration at Γ is imaginary, at 177i cm⁻¹, so in r²SCAN the crystal would distort, unless zero-point motion or heat holds it.", "Other imaginary ones lie at 177i and 175i cm⁻¹."]}}, {"method": "r²SCAN", "program": "dft", "structure_from": "r²SCAN+rVV10", "calculation": "the dielectric response", "qualified_as": {"refractive index": "of the electrons alone, at long wavelengths", "birefringence": "of the electrons alone, at long wavelengths; in size"}, "caution": "Some of these results are doubtful; see the notes after them.", "values": {"electronic permittivity": 5.88, "refractive index": 2.42, "birefringence": 0.00259}, "details": {"electronic permittivity": "a mean over directions, with 5.88 along a, 5.87 across it in the plane of a and b, and 5.87 normal to that of the calculated C2/m cell"}, "vCPU_hours": 1.7, "longest_run": "r²SCAN+rVV10 finite-difference Γ-point phonons with their ground state (25 atoms, 60 k-points): 5.9 min on 16 vCPUs (AMD EPYC)", "notes_on_the_results": {"notes": ["A vibration at Γ is imaginary, at 150i cm⁻¹, so in r²SCAN+rVV10 the crystal would distort, unless zero-point motion or heat holds it.", "Other imaginary ones lie at 149i and 147i cm⁻¹."]}}, {"method": "r²SCAN", "program": "dft", "structure_from": "r²SCAN+D4", "calculation": "the dielectric response", "qualified_as": {"refractive index": "of the electrons alone, at long wavelengths", "birefringence": "of the electrons alone, at long wavelengths; in size"}, "caution": "Some of these results are doubtful; see the notes after them.", "values": {"electronic permittivity": 5.88, "refractive index": 2.42, "birefringence": 0.00263}, "details": {"refractive index": "a mean over directions, with 2.43 along a, 2.42 across it in the plane of a and b, and 2.42 normal to that of the calculated C2/m cell"}, "vCPU_hours": 2.1, "longest_run": "r²SCAN+D4 finite-difference Γ-point phonons with their ground state (25 atoms, 60 k-points): 6.7 min on 16 vCPUs (AMD EPYC)", "notes_on_the_results": {"notes": ["A vibration at Γ is imaginary, at 166i cm⁻¹, so in r²SCAN+D4 the crystal would distort, unless zero-point motion or heat holds it.", "Other imaginary ones lie at 165i and 164i cm⁻¹."]}}, {"method": "r²SCAN+D3", "program": "dft", "structure_from": "r²SCAN+D3", "calculation": "the dielectric response", "qualified_as": {"refractive index": "of the electrons alone, at long wavelengths", "birefringence": "of the electrons alone, at long wavelengths; in size"}, "caution": "Some of these results are doubtful; see the notes after them.", "values": {"electronic permittivity": 5.87, "refractive index": 2.42, "birefringence": 0.00261}, "details": {"electronic permittivity": "a mean over directions, with 5.88 along a, 5.87 across it in the plane of a and b, and 5.87 normal to that of the calculated C2/m cell"}, "vCPU_hours": 0.62, "longest_run": "r²SCAN+D3 DFPT Γ-point phonons, permittivity and Born charges with their ground state (25 atoms, 60 k-points, further k-points of its own for the field's response): 2.3 min on 16 vCPUs (AMD EPYC)", "notes_on_the_results": {"notes": ["A vibration at Γ is imaginary, at 156i cm⁻¹, so in r²SCAN+D3 the crystal would distort, unless zero-point motion or heat holds it.", "Other imaginary ones lie at 156i and 153i cm⁻¹."]}}], "hybrid functionals": [{"method": "B3LYP", "program": "dft", "structure_from": "B3LYP", "calculation": "the dielectric response", "qualified_as": {"refractive index": "of the electrons alone, at long wavelengths", "birefringence": "of the electrons alone, at long wavelengths; in size"}, "caution": "Some of these results are doubtful; see the notes after them.", "values": {"electronic permittivity": 5.41, "refractive index": 2.33, "birefringence": 0.00341}, "vCPU_hours": 18, "longest_run": "B3LYP DFPT Γ-point phonons with their ground state (25 atoms, 15 k-points): 43 min on 16 vCPUs (AMD EPYC)", "notes_on_the_results": {"notes": ["A vibration at Γ is imaginary, at 243i cm⁻¹, so in B3LYP the crystal would distort, unless zero-point motion or heat holds it.", "Other imaginary ones lie at 242i and 241i cm⁻¹."]}}, {"method": "HSE06", "program": "dft", "structure_from": "HSE06", "calculation": "the dielectric response", "qualified_as": {"refractive index": "of the electrons alone, at long wavelengths", "birefringence": "of the electrons alone, at long wavelengths; in size"}, "caution": "Some of these results are doubtful; see the notes after them.", "values": {"electronic permittivity": 5.3, "refractive index": 2.3, "birefringence": 0.00302}, "vCPU_hours": 6.6, "longest_run": "HSE06 DFPT permittivity and Born charges with their ground state (25 atoms, 16 k-points): 11 min on 16 vCPUs (AMD EPYC)", "notes_on_the_results": {"notes": ["A vibration at Γ is imaginary, at 196i cm⁻¹, so in HSE06 the crystal would distort, unless zero-point motion or heat holds it.", "Other imaginary ones lie at 196i and 194i cm⁻¹."]}}, {"method": "HSE06+D3", "program": "dft", "structure_from": "HSE06+D3", "calculation": "the dielectric response", "qualified_as": {"refractive index": "of the electrons alone, at long wavelengths", "birefringence": "of the electrons alone, at long wavelengths; in size"}, "caution": "Some of these results are doubtful; see the notes after them.", "values": {"electronic permittivity": 5.29, "refractive index": 2.3, "birefringence": 0.003}, "vCPU_hours": 7.5, "longest_run": "HSE06+D3 DFPT Γ-point phonons with their ground state (25 atoms, 15 k-points): 15 min on 16 vCPUs (AMD EPYC)", "notes_on_the_results": {"notes": ["A vibration at Γ is imaginary, at 130i cm⁻¹, so in HSE06+D3 the crystal would distort, unless zero-point motion or heat holds it.", "Other imaginary ones lie at 129i and 127i cm⁻¹."]}}, {"method": "HSEsol", "program": "dft", "structure_from": "HSEsol", "calculation": "the dielectric response", "qualified_as": {"refractive index": "of the electrons alone, at long wavelengths", "birefringence": "of the electrons alone, at long wavelengths; in size"}, "caution": "Some of these results are doubtful; see the notes after them.", "values": {"electronic permittivity": 5.33, "refractive index": 2.31, "birefringence": 0.00286}, "vCPU_hours": 20, "longest_run": "HSEsol DFPT Γ-point phonons with their ground state (25 atoms, 15 k-points): 58 min on 16 vCPUs (AMD EPYC)", "notes_on_the_results": {"notes": ["A vibration at Γ is imaginary, at 150i cm⁻¹, so in HSEsol the crystal would distort, unless zero-point motion or heat holds it.", "Other imaginary ones lie at 149i and 147i cm⁻¹."]}}, {"method": "PBE0", "program": "dft", "structure_from": "PBE0", "calculation": "the dielectric response", "qualified_as": {"refractive index": "of the electrons alone, at long wavelengths", "birefringence": "of the electrons alone, at long wavelengths; in size"}, "caution": "Some of these results are doubtful; see the notes after them.", "values": {"electronic permittivity": 5.27, "refractive index": 2.3, "birefringence": 0.00338}, "vCPU_hours": 19, "longest_run": "PBE0 DFPT Γ-point phonons with their ground state (25 atoms, 15 k-points): 59 min on 16 vCPUs (AMD EPYC)", "notes_on_the_results": {"notes": ["A vibration at Γ is imaginary, at 200i cm⁻¹, so in PBE0 the crystal would distort, unless zero-point motion or heat holds it.", "Other imaginary ones lie at 199i and 198i cm⁻¹."]}}, {"method": "r²SCAN with independent particles and HSE06's gap", "program": "dft", "structure_from": "r²SCAN", "calculation": "an absorption spectrum", "qualified_as": {"electronic permittivity": "a mean over directions"}, "values": {"electronic permittivity": 5.18}, "vCPU_hours": 1.9, "longest_run": "r²SCAN single point with independent-particle optics (25 atoms, 60 k-points, 120 empty bands): 24 min on 4 vCPUs (Intel Xeon)", "time_is_shared_with": ["r²SCAN with independent particles and HSE06's gap, at 589 nm", "r²SCAN with independent particles and HSE06's gap, at long wavelengths"]}, {"method": "r²SCAN with independent particles and HSE06's gap, at 589 nm", "program": "dft", "structure_from": "r²SCAN", "calculation": "an absorption spectrum", "qualified_as": {"refractive index": "a mean over directions", "birefringence": "in size"}, "values": {"refractive index": 2.37, "birefringence": 0.00226}, "vCPU_hours": 1.9, "longest_run": "r²SCAN single point with independent-particle optics (25 atoms, 60 k-points, 120 empty bands): 24 min on 4 vCPUs (Intel Xeon)", "time_is_shared_with": ["r²SCAN with independent particles and HSE06's gap", "r²SCAN with independent particles and HSE06's gap, at long wavelengths"]}, {"method": "r²SCAN with independent particles and HSE06's gap, at long wavelengths", "program": "dft", "structure_from": "r²SCAN", "calculation": "an absorption spectrum", "qualified_as": {"refractive index": "a mean over directions", "birefringence": "in size"}, "values": {"refractive index": 2.28, "birefringence": 0.00185}, "vCPU_hours": 1.9, "longest_run": "r²SCAN single point with independent-particle optics (25 atoms, 60 k-points, 120 empty bands): 24 min on 4 vCPUs (Intel Xeon)", "time_is_shared_with": ["r²SCAN with independent particles and HSE06's gap", "r²SCAN with independent particles and HSE06's gap, at 589 nm"]}, {"method": "r²SCAN0", "program": "dft", "structure_from": "r²SCAN0", "calculation": "the dielectric response", "qualified_as": {"refractive index": "of the electrons alone, at long wavelengths", "birefringence": "of the electrons alone, at long wavelengths; in size"}, "caution": "Some of these results are doubtful; see the notes after them.", "values": {"electronic permittivity": 5.01, "refractive index": 2.24, "birefringence": 0.00394}, "details": {"electronic permittivity": "a mean over directions, with 5.01 along a, 5 across it in the plane of a and b, and 5.01 normal to that of the calculated C2/m cell"}, "vCPU_hours": 22, "longest_run": "r²SCAN0 DFPT Γ-point phonons with their ground state (25 atoms, 15 k-points): 63 min on 16 vCPUs (AMD EPYC)", "notes_on_the_results": {"notes": ["A vibration at Γ is imaginary, at 180i cm⁻¹, so in r²SCAN0 the crystal would distort, unless zero-point motion or heat holds it.", "Other imaginary ones lie at 179i and 177i cm⁻¹."]}}, {"method": "r²SCANh", "program": "dft", "structure_from": "r²SCANh", "calculation": "the dielectric response", "qualified_as": {"refractive index": "of the electrons alone, at long wavelengths", "birefringence": "of the electrons alone, at long wavelengths; in size"}, "caution": "Some of these results are doubtful; see the notes after them.", "values": {"electronic permittivity": 5.47, "refractive index": 2.34, "birefringence": 0.00246}, "vCPU_hours": 18, "longest_run": "r²SCANh DFPT Γ-point phonons with their ground state (25 atoms, 15 k-points): 50 min on 16 vCPUs (AMD EPYC)", "notes_on_the_results": {"notes": ["A vibration at Γ is imaginary, at 183i cm⁻¹, so in r²SCANh the crystal would distort, unless zero-point motion or heat holds it.", "Other imaginary ones lie at 182i and 181i cm⁻¹."]}}]}, "notes_on_the_results": {"notes": ["The starting structure is a guess, made by putting Sr on some of the Ba sites of a supercell of BaTiO3, with 25 atoms in the primitive cell."], "notes_on_several_methods": [{"methods": ["LDA", "BLYP", "PBE", "PBEsol", "revPBE", "RPBE", "PBE+D3", "revPBE+D3", "r²SCAN", "r²SCAN+D3", "B3LYP", "HSE06", "HSE06+D3", "HSEsol", "PBE0", "r²SCAN0", "r²SCANh"], "note": "The static permittivity is too unsure to count as a result."}, {"methods": ["B3LYP", "HSE06", "HSE06+D3", "HSEsol", "PBE0", "r²SCAN0", "r²SCANh"], "note": "The field's k-mesh was a little too coarse. So the response is corrected by two thirds of the change that r²SCAN shows from that mesh to a converged one, since HSE06's electronic permittivity changed by about that share in our tests."}]}}